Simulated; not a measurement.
{"formula": "Ba3V2Se3S4", "space_group": "P6_3", "property": "a calculation that gave no result", "of": {"calculation": "the electrons' response", "settings": {"functional": "hse06"}}, "method": {"name": "the electrons' response in HSE06, for the crystal as relaxed in r²SCAN+rVV10", "program": "dft"}, "notes": ["The remaining notes are on the crystal's structure and ground state.", "r²SCAN+rVV10 can choose the wrong magnetic order, or give one to a crystal that really has none."], "caution": "The crystal's structure or ground state is in some doubt; see the notes after the results.", "structure": {"cell": {"a": 11.228, "c": 5.971}, "sites": [["Ba", "6c", 0.1482, 0.3643, 0], ["V", "2a", 0, 0, 0.2316], ["V", "2b", "1/3", "2/3", 0.5388], ["Se", "6c", 0.112, 0.577, 0.6578], ["S", "2b", "1/3", "2/3", 0.1836], ["S", "6c", 0.0808, 0.2015, 0.481]], "relaxed_in": "r²SCAN+rVV10", "starting_structure": "a guess, made by putting other elements into another crystal's structure, and relaxing or resizing it with learned potentials"}, "ground_state": {"method": "r²SCAN+rVV10", "program": "dft", "energy_above_hull_meV_per_atom": 0, "magnetic_order": "ferromagnetic", "kind_of_order_is_decided_in_this_method": false}, "notes_on_the_results": {"notes": ["The electrons, or their response, did not reach self-consistency.", "The remaining notes are on the crystal's structure and ground state.", "The magnetic order is undecided, since the lowest states are too close to rank with confidence.", "A distortion to a lower symmetry shifts atoms by up to 0.02 Å, which is averaged out in the structure that is given.", "Calculated moments can open a gap as narrow as this crystal's in one that is really a metal, as r²SCAN's do in TaSe₂, though a real gap may also be wider."]}, "run_times": {"this_calculation": ["HSE06 single point (24 atoms, 12 k-points, spin-polarised): 4.6 min on 16 vCPUs (Intel Xeon).", "HSE06 DFPT permittivity and Born charges with their ground state, stopped by an error, 2 runs (24 atoms, 12 k-points, spin-polarised): 39 to 46 min each on 32 vCPUs (Intel Xeon).", "Together these used 47 vCPU-hours."]}}